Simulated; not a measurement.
{"property": "ideal tensile strength", "host": "Ru2Al3", "host_structure": "Os2Al3-type", "load": "tension along [1 0 0]", "series": ["Ideal strengths of Os2Al3-type Ru2Al3", "The ideal strength of Os2Al3-type crystals in tension along [1 0 0]"], "definition": "The crystal is stretched along [1 0 0], which is z, with its atoms and the other five stresses relaxed. The x axis is along [0 1 0]. The ideal strength is the first peak of the true stress against the engineering strain, along a path that keeps the cell's periodicity and the symmetry that the load leaves. It is an upper bound for a crystal with no defects, and real ones usually fail far below it.", "method": "r²SCAN, PBEsol and RPBE each relaxed the crystal and followed its own path, in VASP 6.6.1 (a patched build), in a cell of 5 atoms with 1,600 k-points and Methfessel–Paxton smearing of 0.2 eV. All values are from plane waves to 600 eV and the PAW datasets Ru_sv_GW and Al. Stresses were corrected for the basis's Pulay stress. An optimiser of ours relaxed whatever the load's symmetry leaves free, until what was left should change the stress by about 1% or 0.02 GPa, though a point, even the peak, can be some 6% high where the crystal is about to give way. The highest point was then nudged, within that symmetry, and relaxed again more tightly. A fall of under 2% or 0.12 GPa isn't counted as a peak. The peak is the highest calculated point, so its strain can be off by half a step, and its stress can be about 2% low. The runs had no spin, and at the highest stress a start from parallel moments found no lower state. r²SCAN's path was tested near its highest stress, and further back if it was unstable there. The test took the phonons by finite displacements (Phonopy), at the 4 wavevectors of a supercell of 20 atoms with 128 k-points, and long waves in every direction from the elastic constants under that stress. It misses instabilities at other wavevectors, and any that has healed by that strain. Wavevectors are in the conventional cell's reciprocal vectors. There is no spin–orbit coupling, zero-point motion or temperature.", "known_errors": "On the cases calculated so far, the main method missed its check against published measurements, most of them taken from abstracts or at second hand: the limit in tension should be at least the strength of the best whiskers, nanowires and sheets, and was 2.4 times that at the median of 31 axes. But it was over 10% below in 5, mostly fcc metals along [1 1 0], whose measurements are themselves doubtful. Over all, the order was right in 84% of the pairs whose measurements differ by over 30%. In a sample of cases, a finer k-mesh with less smearing moved most peaks by under 1%, but several metals' by up to 7%. Where a curve pauses, the mesh can also decide whether that pause counts as the first peak, and so change the value severalfold. Single points in a second code, our DFT code, on the same structures gave most peak stresses within 2%, and all over 1 GPa within 6%. A metal's first slope is less certain than its peak. ", "peak_stress_GPa": {"r2SCAN": 24.1, "PBEsol": 20.6, "RPBE": 18.9}, "agreement": "The methods span 5.2 GPa, or 25% of their mean size.", "strain_at_the_peak_percent": {"r2SCAN": 12.5, "PBEsol": 11.2, "RPBE": 11.9}, "how_the_path_ends": {"r2SCAN, PBEsol and RPBE": "The stress passes through a smooth peak."}, "earlier_instability": "In r²SCAN no tested phonon or long wave is clearly unstable at a strain of 12.5%, where the stress is 100% of its highest.", "peak_stress_over_modulus_under_this_load_r2SCAN": 0.086, "unstrained_crystal": {"space_group": "I4/mmm (139)", "conventional_cell_to_which_the_indices_refer": {"r2SCAN": {"a_ang": 3.076, "c_ang": 14.265}, "PBEsol": {"a_ang": 3.075, "c_ang": 14.252}, "RPBE": {"a_ang": 3.119, "c_ang": 14.439}}, "modulus_under_this_load_from_the_elastic_constants_r2SCAN_GPa": 280, "the_same_from_a_parabola_through_the_path's_first_three_points_r2SCAN_GPa": 281, "structure_r2SCAN": {"cell_ang": [[1.538, 7.132, -1.538], [-1.538, 7.132, 1.538], [1.538, -7.132, 1.538]], "atoms_ang": ["Ru 0.000 5.622 0.000", "Ru 0.000 8.643 0.000", "Al 0.000 0.000 0.000", "Al 0.000 2.768 0.000", "Al 0.000 11.497 0.000"]}}, "path_r2SCAN": {"columns": ["strain_percent", "stress_GPa", "energy_meV_per_atom", "volume_change_percent", "strain_along_x_percent", "strain_along_y_percent", "the_Al–Al_bond_that_stretches_most_ang"], "rows": ["0.0 | 0.01 | 0.0 | 0.0 | 0.0 | 0.0 | 3.076", "1.0 | 2.73 | 1.1 | 0.5 | -0.3 | -0.3 | 3.106", "2.5 | 6.46 | 6.9 | 1.1 | -0.7 | -0.7 | 3.153", "5.0 | 12.1 | 26.1 | 2.2 | -1.3 | -1.4 | 3.229", "7.5 | 17.1 | 55.8 | 3.4 | -1.9 | -2.0 | 3.306", "10.0 | 21.2 | 94.3 | 4.5 | -2.4 | -2.6 | 3.383", "12.5 | 24.1 | 139.5 | 5.5 | -3.2 | -3.1 | 3.46", "13.8 | 24.0 | 163.2 | 5.7 | -3.8 | -3.4 | 3.499", "15.0 | 22.7 | 185.9 | 5.8 | -4.5 | -3.7 | 3.537"]}, "tests_of_stability_r2SCAN": {"columns": ["strain_percent", "lowest_phonon", "stiffness_of_the_softest_long_wave_GPa"], "rows": ["12.5 | 1.90 THz at q = (0, 0, 1) | 30.7"]}, "path_PBEsol_strain_percent_and_stress_GPa": "0.0 0.0; 1.0 2.57; 2.5 6.13; 5.0 11.5; 7.5 16.1; 10.0 19.6; 11.2 20.6; 12.5 20.4; 15.0 17.9", "path_RPBE_strain_percent_and_stress_GPa": "0.0 -0.01; 1.0 2.31; 2.5 5.55; 5.0 10.4; 7.5 14.5; 10.0 17.8; 11.2 18.7; 11.9 18.9; 12.5 18.8; 13.1 18.3; 13.8 17.9; 15.0 16.7", "at_the_highest_stress_r2SCAN": {"space_group": "Immm (71)", "stresses_xx_yy_zz_yz_xz_xy_GPa_tension_positive": [0.0, 0.02, 24.1, 0.0, 0.0, 0.0], "bonds_in_the_cell_with_their_lengths_unstrained_and_here_ang": ["1 Al–Al: 3.08 to 3.46", "8 Ru–Al: 2.51 to 2.59", "8 Ru–Al: 2.65 to 2.72", "4 Al–Al: 2.70 to 2.72", "1 Ru–Ru: 3.02 to 2.98", "2 Al–Al: 2.77 to 2.72", "1 Al–Al: 3.08 to 2.98", "2 Ru–Al: 2.85 to 2.71"], "structure": {"cell_ang": [[1.489, 6.91, -1.73], [-1.489, 6.91, 1.73], [1.489, -6.91, 1.73]], "atoms_ang": ["Ru 0.000 5.422 0.000", "Ru 0.000 8.399 0.000", "Al 0.000 0.000 0.000", "Al 0.000 2.716 0.000", "Al 0.000 11.105 0.000"]}}, "run_times": ["r²SCAN relaxation of the crystal, in VASP (5 atoms): 2,189 s on 32 vCPUs (AMD EPYC).", "r²SCAN relaxations along the path, in VASP, 2 runs (5 atoms): 1,296 to 1,307 s each on 32 vCPUs (AMD EPYC).", "r²SCAN single point at the peak, and a trial of moments, in VASP (5 atoms): 658 s on 32 vCPUs (AMD EPYC).", "r²SCAN phonons and stiffness of the unstrained crystal, in VASP (20 atoms): 3,780 s on 32 vCPUs (AMD EPYC).", "r²SCAN phonons and stiffness of the strained crystal, in VASP (20 atoms): 4,084 s on 32 vCPUs (AMD EPYC).", "PBEsol relaxation of the crystal, in VASP (5 atoms): 140 s on 32 vCPUs (AMD EPYC).", "PBEsol relaxations along the path, in VASP (5 atoms): 884 s on 32 vCPUs (AMD EPYC).", "RPBE relaxation of the crystal, in VASP (5 atoms): 182 s on 32 vCPUs (AMD EPYC).", "RPBE relaxations along the path, in VASP (5 atoms): 1,042 s on 32 vCPUs (AMD EPYC)."]}